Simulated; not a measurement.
{"series": "Adsorption of the compounds MMe3 on α-cristobalite SiO₂(101) with 2.4 OSiMe₃ and 2.4 OH per nm², beyond DFT", "what_changes": "the central atom M", "about": "These values are gathered from the members' own records, and the series may have further members that aren't given here. A pair of members is compared in the methods that have both. The methods disagree on it if two put it in opposite orders, each by more than any stated margin, and it's otherwise too close to tell if one is within that margin. Signs are counted likewise. A percentage is null where the mean size is within the margin. Agreement between methods doesn't show that they're right.", "quantities": [{"quantity": "adsorption energy, in eV", "methods_and_checks": ["Plane-wave PAW DFT, with one adsorbate in a periodic slab's cell. A learned potential proposed the poses, r²SCAN+rVV10 relaxed the best, and the other functionals took its lowest structure, which they relaxed again on metals and left as it was elsewhere, so another form may be lower in them. Each value is for the lowest structure found in which the adsorbate stays whole, counted from the clean slab and the free adsorbate, and is negative for binding. A member that reacted in every start, or in effect in its lowest structure, is missing. Reactions weren't searched for and no barrier was calculated, so a member with no remark on a lower product may be only metastable too. Members can also differ in their cell, as each one's coverage shows, and unlike surfaces in their slab's thickness and in how fully they're ended. The methods beyond DFT are single points on r²SCAN+rVV10's structures. The RPA takes the whole slab and PBEsol's orbitals, and rSE adds renormalised single excitations. A CCSD(T)-corrected value is RPA+rSE's on the slab, or failing that r²SCAN+rVV10's, plus CCSD(T)'s difference from it on a capped cluster."], "members": [{"member": "AlMe3", "note": "0.6 per nm²; Al bonded to the surface's O at 2.01 Å, reaching below the outermost atoms; counted from the monomer, though its vapour can be largely dimers; in r²SCAN+rVV10 its class is unchecked against measurements; its own record has a doubt; in CCSD(T) its class is unchecked against measurements", "CCSD(T)-corrected": -0.89, "RPA+rSE": -0.92, "RPA": -0.64, "r²SCAN+rVV10": -0.98, "rev-vdW-DF2": -0.76, "RPBE-D3": -0.66, "HSE06-D3": -0.97, "ωB97M-V": -1.05}, {"member": "GaMe3", "note": "0.6 per nm²; Ga bonded to the surface's O at 2.24 Å, reaching below the outermost atoms; in r²SCAN+rVV10 its class is unchecked against measurements; its own record has a doubt; in CCSD(T) its class is unchecked against measurements", "CCSD(T)-corrected": -0.61, "RPA+rSE": -0.65, "RPA": -0.36, "r²SCAN+rVV10": -0.68, "rev-vdW-DF2": -0.46, "RPBE-D3": -0.39, "HSE06-D3": -0.65, "ωB97M-V": -0.75}, {"member": "InMe3", "note": "0.6 per nm²; In bonded to the surface's O at 2.42 Å, reaching below the outermost atoms; in r²SCAN+rVV10 its class is unchecked against measurements; its own record has a doubt; in CCSD(T) its class is unchecked against measurements", "CCSD(T)-corrected": -0.62, "RPA+rSE": -0.67, "RPA": -0.36, "r²SCAN+rVV10": -0.72, "rev-vdW-DF2": -0.47, "RPBE-D3": -0.41, "HSE06-D3": -0.69, "ωB97M-V": -0.79}], "agreement": {"margin": 0.05, "all methods": {"on_each_member's_sign": {"agree": 3, "disagree": 0}, "on_each_pair's_order": {"agree": 2, "disagree": 0, "too_close_to_tell": 1}}, "RPA+rSE against CCSD(T)-corrected": {"on_each_member's_sign": {"agree": 3, "disagree": 0}, "on_each_pair's_order": {"agree": 2, "disagree": 0, "too_close_to_tell": 1}, "mean_difference": -0.04, "mean_absolute_difference_as_percent_of_the_mean_size": 5.7, "mean_absolute_difference_in_changes_between_members_as_percent_of_their_mean_size": 7.1}, "RPA against CCSD(T)-corrected": {"on_each_member's_sign": {"agree": 3, "disagree": 0}, "on_each_pair's_order": {"agree": 2, "disagree": 0, "too_close_to_tell": 1}, "mean_difference": 0.253, "mean_absolute_difference_as_percent_of_the_mean_size": 35.8, "mean_absolute_difference_in_changes_between_members_as_percent_of_their_mean_size": 3.6}, "r²SCAN+rVV10 against CCSD(T)-corrected": {"on_each_member's_sign": {"agree": 3, "disagree": 0}, "on_each_pair's_order": {"agree": 2, "disagree": 0, "too_close_to_tell": 1}, "mean_difference": -0.0867, "mean_absolute_difference_as_percent_of_the_mean_size": 12.3, "mean_absolute_difference_in_changes_between_members_as_percent_of_their_mean_size": 10.7}, "rev-vdW-DF2 against CCSD(T)-corrected": {"on_each_member's_sign": {"agree": 3, "disagree": 0}, "on_each_pair's_order": {"agree": 2, "disagree": 0, "too_close_to_tell": 1}, "mean_difference": 0.143, "mean_absolute_difference_as_percent_of_the_mean_size": 20.3, "mean_absolute_difference_in_changes_between_members_as_percent_of_their_mean_size": 7.1}, "RPBE-D3 against CCSD(T)-corrected": {"on_each_member's_sign": {"agree": 3, "disagree": 0}, "on_each_pair's_order": {"agree": 2, "disagree": 0, "too_close_to_tell": 1}, "mean_difference": 0.22, "mean_absolute_difference_as_percent_of_the_mean_size": 31.1, "mean_absolute_difference_in_changes_between_members_as_percent_of_their_mean_size": 7.1}, "HSE06-D3 against CCSD(T)-corrected": {"on_each_member's_sign": {"agree": 3, "disagree": 0}, "on_each_pair's_order": {"agree": 2, "disagree": 0, "too_close_to_tell": 1}, "mean_difference": -0.0633, "mean_absolute_difference_as_percent_of_the_mean_size": 9.0, "mean_absolute_difference_in_changes_between_members_as_percent_of_their_mean_size": 14.3}, "ωB97M-V against CCSD(T)-corrected": {"on_each_member's_sign": {"agree": 3, "disagree": 0}, "on_each_pair's_order": {"agree": 2, "disagree": 0, "too_close_to_tell": 1}, "mean_difference": -0.157, "mean_absolute_difference_as_percent_of_the_mean_size": 22.2, "mean_absolute_difference_in_changes_between_members_as_percent_of_their_mean_size": 10.7}}}]}